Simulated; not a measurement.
{"property": "how strain changes a point defect's energies", "host": "bixbyite Y2O3", "formula": "Y2O3", "defect": "F on a site of O paired with Zr on a site of Y", "symbol": "F_O–Zr_Y", "method": "Plane-wave PAW DFT, in a supercell of 160 sites with one k-point away from Γ, Gaussian smearing of 0.01 eV and no symmetry, at 0 K and without vibrations, dispersion or spin–orbit coupling. Each charge starts from its own lowest site, structure and spin, which a search of many sites, rebonded shapes and random moves had found in r²SCAN and HSE06, without strain and with an older build. HSE06 relaxed the atoms to 0.005 eV/Å without strain, and to 0.01 at each strain of the series. DD-r²SCAN and r²SCAN each moved the atoms again, without strain. Each method has its own lattice and elastic constants, and its cutoff's middle is 510 eV in HSE06, 570 eV in DD-r²SCAN and 570 eV in r²SCAN. DD-r²SCAN is a dielectric-dependent global hybrid on r²SCAN, whose 26.7% of exact exchange is the inverse of r²SCAN's optical permittivity. Each relaxed cell was searched for lower electronic states, with an open shell's net spin held. A strained one starts from the unstrained structure and magnetic order, so another form may come lower under strain. Dipoles come from the stress less the perfect supercell's, averaged over the defect's own symmetry. Charged formation energies have Kumagai and Oba's correction, with r²SCAN's static permittivity and its slope in the strain. Their dipoles take the band edge's own slope, in place of the program's estimated offset.", "known_error": "Against measurements, and as a share of their mean size, HSE06 missed the volumes of 12 dopants in Si, Ge, GaAs and diamond by 20% on average, the pressure shifts of 16 levels in Si, Ge, GaAs and InP by 19%, and the traceless dipoles of 6 defects in Si and diamond by 26%, with every clear sign right. Most of those levels' shifts are largely the band's own. No other host was checked, and so no oxide or nitride.", "definitions": "Strain and stress are positive in tension. The conventional cell's a lies along x and its b in the plane of x and y, and tensors are listed as xx, yy, zz, yz, xz and xy. The elastic dipole is minus the formation energy's slope in the strain, with the atoms' chemical potentials fixed. The relaxation volume is that energy's slope in the pressure, where 1 Å³ is 6.24 meV/GPa. It's the crystal's change of volume at a fixed number of sites. An atom's listed neighbours are only its nearest, and may leave out bonds that are over about a tenth longer. A charged defect's values depend on where its electrons go, and have the Fermi level tied to the valence band's top unless they name the conduction band. Where a strain splits either edge, dipoles and slopes take its mean, while the series takes the highest valence state and the lowest conduction one. Under biaxial strain the crystal is a film on the named plane with a free face, and under uniaxial stress a bar along the named direction with free sides, both by linear elasticity. Slopes are for the printed orientation under each equivalent plane or direction. The series takes at each sign the one that lowers the energy most, as if the defect could turn. Each charge is oriented and turned by itself, so the difference of two charges' printed slopes needn't be a level's. The values hold only for the printed form and its copies under the host's symmetry. Any form on an unlike site or along an unlike bond wasn't strained, though it can lie close in energy and have slopes of the other sign.", "notes": ["By the search it can also take the charge -2 and +2, at which it wasn't strained.", "All the methods share a supercell and k-point that needn't have the host's symmetry. Where an unpaired electron has nearly equal orbitals to choose from, that can pick one or turn the dipole."], "host_crystal": {"space_group": "Ia-3", "a_b_c_Å": {"HSE06": [10.587, 10.587, 10.587], "DD-r²SCAN": [10.566, 10.566, 10.566], "r²SCAN": [10.609, 10.609, 10.609]}, "volume_per_atom_Å3": {"HSE06": 14.83, "DD-r²SCAN": 14.75, "r²SCAN": 14.93}, "bulk_modulus_GPa": {"HSE06": 149, "DD-r²SCAN": 156, "r²SCAN": 149}, "elastic_constants_in_HSE06_GPa": {"C11": 226, "C12": 110, "C44": 76}, "band_gap_eV": {"HSE06": 5.69, "DD-r²SCAN": 6.87, "r²SCAN": 4.67}, "gap_under_pressure_meV_per_GPa": {"HSE06": 28.9, "DD-r²SCAN": 29.2, "r²SCAN": 27.2}, "dipole_to_add_per_unit_charge_for_the_conduction_band_in_HSE06_eV": [4.3, 4.3, 4.3, 0.0, 0.0, 0.0]}, "states": [{"charge": 1, "net_spin_μB": 1, "structure_in_HSE06": {"point_group_within_0.04_Å": "1", "in_words": "One F has 3 Y at 2.28 to 2.42 Å, and lies 0.17 Å from a site of O, which in the perfect crystal has 4 neighbours at a mean 2.28 Å. One Zr has 5 O at 2.06 to 2.25 Å, and lies 0.40 Å from a site of Y, which in the perfect crystal has 6 neighbours at a mean 2.28 Å. The largest moments, in μB, are 0.47 on Zr.", "nearest_atoms_Å": ["Zr -0.85 -0.49 -1.01", "F 0.85 0.49 1.01", "O -1.96 0.52 -2.42", "O 0.43 -1.91 -1.84", "O -1.51 -1.90 0.39", "O -1.93 0.82 0.37", "O 0.75 0.81 -1.89", "Y 2.51 -0.75 1.95", "Y -0.63 2.04 1.90", "Y 2.08 1.98 -0.45"]}, "Bader_charges_and_volumes_in_HSE06": "F -0.87 e and 14.4 Å³; Zr +2.22 e and 15.1 Å³; the perfect host's O -1.49 e and 16.2 Å³; the perfect host's Y +2.23 e and 12.8 Å³", "elastic_dipole_eV": {"HSE06": [-1.8, -1.5, -3.0, 0.0, 2.6, -0.3], "DD-r²SCAN": [-2.3, -1.8, -3.3, -0.2, 2.4, -0.4], "r²SCAN": [-2.0, -1.7, -3.0, -0.1, 2.4, -0.3]}, "relaxation_volume_Å3": {"HSE06": -2.2, "DD-r²SCAN": -2.5, "r²SCAN": -2.4}, "relaxation_volume_with_the_Fermi_level_at_the_conduction_band_Å3": {"HSE06": 2.4, "DD-r²SCAN": 2.2, "r²SCAN": 1.9}, "slopes_of_the_formation_energy": {"meV_per_%_of_biaxial_strain": {"(0 0 1)": {"HSE06": 4, "DD-r²SCAN": 8, "r²SCAN": 7}, "(0 1 0)": {"HSE06": 33, "DD-r²SCAN": 37, "r²SCAN": 32}, "(1 0 0)": {"HSE06": 27, "DD-r²SCAN": 28, "r²SCAN": 28}}, "meV_per_%_of_strain_under_uniaxial_stress": {"[1 1 0]": {"HSE06": 6, "DD-r²SCAN": 8, "r²SCAN": 6}, "[1 -1 0]": {"HSE06": -2, "DD-r²SCAN": -2, "r²SCAN": -1}, "[1 0 -1]": {"HSE06": 45, "DD-r²SCAN": 43, "r²SCAN": 41}, "[1 0 1]": {"HSE06": -18, "DD-r²SCAN": -13, "r²SCAN": -15}, "[0 1 -1], [0 1 1]": {"HSE06": 11, "DD-r²SCAN": 11, "r²SCAN": 11}}}}, {"charge": 0, "net_spin_μB": 0, "structure_in_HSE06": {"point_group_within_0.1_Å": "1", "in_words": "One F has 3 Y at 2.25 to 2.38 Å, and lies 0.34 Å from a site of O, which in the perfect crystal has 4 neighbours at a mean 2.28 Å. One Zr has 4 O at 2.06 to 2.23 Å and 1 O at 2.41 Å, and lies 0.50 Å from a site of Y, which in the perfect crystal has 6 neighbours at a mean 2.28 Å.", "nearest_atoms_Å": ["Zr -0.92 -0.59 -1.08", "F 0.93 0.59 1.08", "O -1.49 -1.91 0.40", "O 0.46 -1.91 -1.88", "O -1.97 0.59 -2.49", "O -1.95 0.80 0.33", "Y 2.52 -0.76 1.91", "Y -0.65 2.03 1.84", "Y 2.06 1.96 -0.50", "O 0.79 0.84 -1.99"]}, "Bader_charges_and_volumes_in_HSE06": "F -0.87 e and 14.4 Å³; Zr +1.75 e and 17.9 Å³", "elastic_dipole_eV": {"HSE06": [1.0, 1.6, -0.4, 0.1, 3.1, 1.0], "DD-r²SCAN": [0.7, 1.5, -0.6, 0.1, 2.9, 0.9], "r²SCAN": [0.8, 1.5, -0.5, 0.1, 2.9, 0.9]}, "relaxation_volume_Å3": {"HSE06": 0.8, "DD-r²SCAN": 0.5, "r²SCAN": 0.6}, "slopes_of_the_formation_energy": {"meV_per_%_of_biaxial_strain": {"(0 0 1)": {"HSE06": -31, "DD-r²SCAN": -29, "r²SCAN": -29}, "(0 1 0)": {"HSE06": 10, "DD-r²SCAN": 14, "r²SCAN": 12}, "(1 0 0)": {"HSE06": -2, "DD-r²SCAN": -1, "r²SCAN": -1}}, "meV_per_%_of_strain_under_uniaxial_stress": {"[1 1 0]": {"HSE06": -24, "DD-r²SCAN": -23, "r²SCAN": -22}, "[1 -1 0]": {"HSE06": -1, "DD-r²SCAN": 0, "r²SCAN": -1}, "[1 0 -1]": {"HSE06": 41, "DD-r²SCAN": 41, "r²SCAN": 39}, "[1 0 1]": {"HSE06": -33, "DD-r²SCAN": -29, "r²SCAN": -30}, "[0 1 -1]": {"HSE06": 1, "DD-r²SCAN": 1, "r²SCAN": 1}, "[0 1 1]": {"HSE06": -2, "DD-r²SCAN": -2, "r²SCAN": -2}}}}, {"charge": -1, "net_spin_μB": 1, "structure_in_HSE06": {"point_group_within_0.04_Å": "1", "in_words": "One Zr has 4 O at 2.07 to 2.18 Å and 1 O at 2.43 Å, and lies 0.51 Å from a site of Y, which in the perfect crystal has 6 neighbours at a mean 2.28 Å. One F has 3 Y at 2.26 to 2.38 Å, and lies 0.35 Å from a site of O, which in the perfect crystal has 4 neighbours at a mean 2.28 Å. The largest moments, in μB, are 0.22 on Y.", "nearest_atoms_Å": ["F -1.08 0.92 -0.61", "Zr 1.08 -0.92 0.61", "O -0.39 -1.48 1.95", "O 1.88 0.47 1.93", "O 2.48 -1.95 -0.59", "O -0.32 -1.94 -0.72", "Y -1.91 2.52 0.76", "Y -1.75 -0.72 -2.10", "Y 0.50 2.08 -1.95", "O 2.00 0.81 -0.83"]}, "elastic_dipole_eV": {"HSE06": [2.4, 4.0, 4.3, -1.9, 0.8, -2.6], "DD-r²SCAN": [2.3, 3.8, 4.3, -1.9, 0.8, -2.5], "r²SCAN": [2.2, 3.7, 4.1, -1.8, 0.8, -2.4]}, "relaxation_volume_Å3": {"HSE06": 3.8, "DD-r²SCAN": 3.5, "r²SCAN": 3.6}, "relaxation_volume_with_the_Fermi_level_at_the_conduction_band_Å3": {"HSE06": -0.8, "DD-r²SCAN": -1.1, "r²SCAN": -0.8}, "slopes_of_the_formation_energy": {"meV_per_%_of_biaxial_strain": {"(0 0 1)": {"HSE06": -22, "DD-r²SCAN": -18, "r²SCAN": -18}, "(0 1 0)": {"HSE06": -28, "DD-r²SCAN": -27, "r²SCAN": -26}, "(1 0 0)": {"HSE06": -59, "DD-r²SCAN": -58, "r²SCAN": -56}}, "meV_per_%_of_strain_under_uniaxial_stress": {"[1 1 0]": {"HSE06": 23, "DD-r²SCAN": 22, "r²SCAN": 22}, "[1 -1 0]": {"HSE06": -40, "DD-r²SCAN": -37, "r²SCAN": -36}, "[1 0 -1], [0 1 1]": {"HSE06": -1, "DD-r²SCAN": -1, "r²SCAN": -1}, "[1 0 1]": {"HSE06": -21, "DD-r²SCAN": -21, "r²SCAN": -20}, "[0 1 -1]": {"HSE06": -47, "DD-r²SCAN": -46, "r²SCAN": -45}}}}], "levels": [{"transition": "(+1/0)", "above_the_valence_band_eV": {"HSE06": 4.74, "DD-r²SCAN": 5.58, "r²SCAN": 3.99}, "growth_of_its_distance_from_the_valence_band_meV_per_GPa": {"HSE06": 19, "DD-r²SCAN": 19, "r²SCAN": 19}, "growth_of_its_distance_from_the_conduction_band_meV_per_GPa": {"HSE06": 10, "DD-r²SCAN": 10, "r²SCAN": 8}}, {"transition": "(0/-1)", "above_the_valence_band_eV": {"HSE06": 5.29, "DD-r²SCAN": 6.04, "r²SCAN": 4.49}, "growth_of_its_distance_from_the_valence_band_meV_per_GPa": {"HSE06": 19, "DD-r²SCAN": 19, "r²SCAN": 18}, "growth_of_its_distance_from_the_conduction_band_meV_per_GPa": {"HSE06": 10, "DD-r²SCAN": 10, "r²SCAN": 9}}], "agreement_of_the_methods": "Each of the defect's volumes and slopes has 3 methods. Of the 27 that aren't close to zero, they agree on every sign, and their range is a median 7% of the largest size. They agree on the order of the charges' volumes.", "series_in_HSE06": {"hydrostatic_pressure": {"volume_change_%": [-1.5, 0.0, 1.5], "pressure_GPa": [2.31, 0.0, -2.16], "band_gap_eV": [5.75, 5.685, 5.621], "charge_+1": {"change_in_formation_energy_meV": [-34, 0, 27], "the_same_at_the_conduction_band_meV": [31, 0, -37], "mean_distance_from_F_to_its_3_nearest_Y_Å": [2.338, 2.338, 2.339], "mean_distance_from_Zr_to_its_5_nearest_O_Å": [2.126, 2.134, 2.142]}, "charge_0": {"change_in_formation_energy_meV": [9, 0, -13], "mean_distance_from_F_to_its_3_nearest_Y_Å": [2.291, 2.297, 2.304], "mean_distance_from_Zr_to_its_4_nearest_O_Å": [2.112, 2.118, 2.124]}, "charge_-1": {"change_in_formation_energy_meV": [50, 0, -54], "mean_distance_from_Zr_to_its_4_nearest_O_Å": [2.102, 2.108, 2.114], "mean_distance_from_F_to_its_3_nearest_Y_Å": [2.311, 2.318, 2.325]}, "(+1/0)_above_the_valence_band_eV": [4.783, 4.741, 4.701], "(0/-1)_above_the_valence_band_eV": [5.331, 5.29, 5.249]}, "biaxial_strain_on_(0 0 1)_unless_another_is_named": {"strain_%": [-2.0, -1.0, 0.0, 1.0, 2.0], "stress_GPa": [-4.82, -2.34, 0.0, 2.22, 4.31], "volume_change_per_unit_strain": 1.02, "band_gap_eV": [5.732, 5.714, 5.685, 5.617, 5.537], "rise_of_the_valence_top_beyond_its_mean_slope_meV": [33, 13, 0, 23, 56], "charge_+1": {"plane": ["(0 1 0)", "(0 1 0)", null, "(0 0 1)", "(0 0 1)"], "change_in_formation_energy_meV": [-31, -19, 0, 23, 50], "the_same_at_the_conduction_band_meV": [16, 10, 0, -45, -98], "mean_distance_from_F_to_its_3_nearest_Y_Å": [2.321, 2.329, 2.338, 2.332, 2.329], "mean_distance_from_Zr_to_its_5_nearest_O_Å": [2.123, 2.128, 2.134, 2.139, 2.144]}, "charge_0": {"plane": ["(0 1 0)", "(0 1 0)", null, "(0 0 1)", "(0 0 1)"], "change_in_formation_energy_meV": [-14, -8, 0, -32, -64], "mean_distance_from_F_to_its_3_nearest_Y_Å": [2.28, 2.288, 2.297, 2.298, 2.303], "mean_distance_from_Zr_to_its_4_nearest_O_Å": [2.11, 2.114, 2.118, 2.121, 2.124]}, "charge_-1": {"plane": ["(0 0 1)", "(0 0 1)", null, "(1 0 0)", "(1 0 0)"], "change_in_formation_energy_meV": [25, 12, 0, -79, -162], "mean_distance_from_Zr_to_its_4_nearest_O_Å": [2.101, 2.105, 2.108, 2.111, 2.114], "mean_distance_from_F_to_its_3_nearest_Y_Å": [2.298, 2.308, 2.318, 2.322, 2.326]}, "(+1/0)_above_the_valence_band_eV": [4.758, 4.752, 4.741, 4.687, 4.626], "(0/-1)_above_the_valence_band_eV": [5.329, 5.31, 5.29, 5.243, 5.192]}, "uniaxial_stress_along_[1 1 0]_unless_another_is_named": {"strain_%": [-1.0, 0.0, 1.0], "stress_GPa": [-1.86, 0.0, 1.8], "volume_change_per_unit_strain": 0.41, "band_gap_eV": [5.696, 5.685, 5.658], "rise_of_the_valence_top_beyond_its_mean_slope_meV": [5, 0, 8], "charge_+1": {"direction": ["[1 0 -1]", null, "[1 0 1]"], "change_in_formation_energy_meV": [-39, 0, -12], "the_same_at_the_conduction_band_meV": [-29, 0, -39], "mean_distance_from_F_to_its_3_nearest_Y_Å": [2.333, 2.338, 2.339], "mean_distance_from_Zr_to_its_5_nearest_O_Å": [2.129, 2.134, 2.134]}, "charge_0": {"direction": ["[1 0 -1]", null, "[1 0 1]"], "change_in_formation_energy_meV": [-41, 0, -34], "mean_distance_from_F_to_its_3_nearest_Y_Å": [2.293, 2.297, 2.301], "mean_distance_from_Zr_to_its_4_nearest_O_Å": [2.115, 2.118, 2.118]}, "charge_-1": {"direction": ["[1 1 0]", null, "[0 1 -1]"], "change_in_formation_energy_meV": [-28, 0, -56], "mean_distance_from_Zr_to_its_4_nearest_O_Å": [2.105, 2.108, 2.104], "mean_distance_from_F_to_its_3_nearest_Y_Å": [2.314, 2.318, 2.315]}, "(+1/0)_above_the_valence_band_eV": [4.74, 4.741, 4.719], "(0/-1)_above_the_valence_band_eV": [5.303, 5.29, 5.267]}}, "run_times": ["HSE06 relaxation and search for lower states of the perfect supercell, in the DFT code (160 atoms): 39 s on one H200.", "HSE06 relaxation and search for lower states, in the DFT code, 3 runs (160 atoms): 44 to 88 s each on one H100.", "HSE06 relaxations and searches for lower states under strain of the perfect supercell, in the DFT code, 5 runs (160 atoms): 63 to 134 s each on one H200.", "HSE06 relaxations and searches for lower states under strain of the perfect supercell, in the DFT code, 3 runs (160 atoms): 72 to 123 s each on one H100.", "HSE06 relaxations and searches for lower states under strain, in the DFT code, 3 runs (160 atoms): 272 to 357 s each on one H100.", "DD-r²SCAN relaxation and search for lower states of the perfect supercell, in the DFT code (160 atoms): 51 s on one H200.", "DD-r²SCAN relaxation and search for lower states, in the DFT code, 3 runs (160 atoms): 62 to 138 s each on one H100.", "r²SCAN relaxation and search for lower states of the perfect supercell, in the DFT code (160 atoms): 117 s on 16 vCPUs (AMD EPYC).", "r²SCAN relaxation and search for lower states, in the DFT code, 3 runs (160 atoms): 397 to 731 s each on 16 vCPUs (AMD EPYC 9755, Intel Xeon 6975P-C)."]}